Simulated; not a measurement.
{"property": "segregation of a dopant, solute or vacancy to a planar fault", "host": "C", "host_structure": "diamond-cubic", "fault": "intrinsic stacking fault on (1 1 1)", "guest": "N on a site of C, at a charge of +1", "series": ["Guests on sites of C at the intrinsic stacking fault on (1 1 1) in diamond-cubic C"], "definition": "A segregation energy is that of the cell with the guest at a site, less that with it at the reference, 10.6 Å from the fault's middle. A negative one means that the fault binds the guest. The cell has a uniform background of opposite charge, and no free carriers. The record is for this charge alone, which needn't be the stable one.", "method": "r²SCAN in VASP 6.6.1, with plane waves and PAW, in a fixed periodic cell of 264 sites, in which the faults lie 23 Å apart and the guest 8.7 Å from its images. The learned potential PET-MAD, which knows no charge, relaxed 24 starts, with the guest or its neighbours pushed off each site. r²SCAN relaxed every atom, from each ideal site, shaken and without symmetry. It took the PAW files C and N, and our own optimiser moved the atoms. Any Bader charges are critic2's, on VASP's grid, and any moments are within the PAW spheres. The plane waves had a cutoff of 500 eV, with Gaussian smearing of 0.01 eV, and energies are taken to zero width. The k-mesh was 3×3×1, shifted off Γ. Each final structure was run with and without spin, unless it had closed shells and a gap of over 0.4 eV, and the lower state kept. HSE06 and PBEsol repeated the main sites as single points on r²SCAN's structures, at 500 and 500 eV. The structures were scaled by 0.998 for PBEsol, which brings the pure host to that functional's own volume. HSE06 began from r²SCAN's spin, at the one k-point (¼, ¼, ¼) and with a coarser grid for the orbitals, and its energies add r²SCAN's change from those to its own mesh and grid. There is no spin–orbit coupling, and no vibration or temperature. Neighbours are listed out to 1.88 Å, or to 1.22 times the nearest one's distance if that is more. The clean fault's and the perfect crystal's values are from smaller cells, with their own meshes and cutoffs. VASP's warning BRMIX is harmless where it comes from starting a charged cell with neutral atoms' densities.", "known_errors": "No segregation energy has been checked against a measurement. Wider or longer cells moved ten guests' energies by 0.003 eV (3%) on average, and at most by 0.019. A search with about three times the starts, and harder shakes, changed one of 32 cases drawn at random by over 0.01 eV: an interstitial H, by 0.08. None of those guests had a lone pair. Any checks and tests that are quoted were made in another program, our DFT code, on like cells. On 33 cases in semiconductors, the two programs' segregation energies differed on average by 0.005 eV (2%) in r²SCAN and 0.004 (2%) in HSE06, and at most by 0.04 of 1.5 eV.", "segregation_energy_on_the_site_nearest_the_fault's_middle_eV": {"r2SCAN": 0.02, "HSE06": 0.027, "PBEsol": 0.023}, "agreement": "The methods agree on the sign. They span 0.007, or 30% of their mean size.", "lowest_site_near_the_fault": {"height_ang": -3.88, "segregation_energy_eV": {"r2SCAN": 0.009, "HSE06": 0.008, "PBEsol": 0.009}}, "sites": [{"height_ang": -0.26, "segregation_energy_eV": {"r2SCAN": 0.02, "HSE06": 0.027, "PBEsol": 0.023}, "r2SCAN": {"without_the_guest": {"stacking": "hexagonal", "neighbours_ang": "3 C at 1.545, 1 C at 1.564"}, "neighbours_ang": "3 C at 1.559, 1 C at 1.588", "move_off_the_site_ang": 0.0, "bader_charge_e": -0.9, "gap_on_a_mesh_that_misses_the_band_edges_eV": 3.66}}, {"height_ang": -1.82, "segregation_energy_eV": {"r2SCAN": 0.013, "HSE06": 0.02, "PBEsol": 0.018}, "r2SCAN": {"without_the_guest": {"stacking": "hexagonal", "neighbours_ang": "3 C at 1.543, 1 C at 1.564"}, "neighbours_ang": "3 C at 1.560, 1 C at 1.585", "move_off_the_site_ang": 0.0, "bader_charge_e": -0.9, "gap_on_a_mesh_that_misses_the_band_edges_eV": 3.79}}, {"height_ang": -2.34, "segregation_energy_eV": {"r2SCAN": 0.012}, "r2SCAN": {"without_the_guest": {"stacking": "cubic", "neighbours_ang": "4 C at 1.542"}, "neighbours_ang": "4 C at 1.558", "move_off_the_site_ang": 0.0, "bader_charge_e": -0.9, "gap_on_a_mesh_that_misses_the_band_edges_eV": 3.65}}, {"height_ang": -3.88, "segregation_energy_eV": {"r2SCAN": 0.009, "HSE06": 0.008, "PBEsol": 0.009}, "r2SCAN": {"without_the_guest": {"stacking": "cubic", "neighbours_ang": "4 C at 1.541"}, "neighbours_ang": "4 C at 1.558", "move_off_the_site_ang": 0.0, "bader_charge_e": -0.9, "gap_on_a_mesh_that_misses_the_band_edges_eV": 3.7}}, {"height_ang": -10.05, "segregation_energy_eV": {"r2SCAN": 0.0}, "r2SCAN": {"without_the_guest": {"stacking": "cubic", "neighbours_ang": "4 C at 1.542"}, "neighbours_ang": "4 C at 1.558", "move_off_the_site_ang": 0.0, "bader_charge_e": -0.9, "gap_on_a_mesh_that_misses_the_band_edges_eV": 3.52}}, {"height_ang": 10.57, "role": "the reference", "stands_at_eV": 0.0, "r2SCAN": {"without_the_guest": {"stacking": "cubic", "neighbours_ang": "4 C at 1.542"}, "neighbours_ang": "4 C at 1.558", "move_off_the_site_ang": 0.0, "bader_charge_e": -0.9, "gap_on_a_mesh_that_misses_the_band_edges_eV": 3.52}}], "clean_fault_r2SCAN": {"energy_mJ_per_m2": 287, "expansion_along_the_normal_ang": 0.058, "volume_for_each_site_ang3": 5.66}, "perfect_crystal_r2SCAN": {"space_group": "Fd-3m (227)", "unstrained_cell_to_which_the_indices_refer": {"a_ang": 3.561, "b_ang": 3.561, "c_ang": 3.561, "alpha": 90.0, "beta": 90.0, "gamma": 90.0}, "bulk_modulus_at_fixed_shape_and_sites_GPa": 452, "unstrained_gap_on_its_own_denser_mesh_eV": 4.36}, "structures_r2SCAN": {"about": "The atoms are those nearest the guest, in Å from it, with z along the fault's normal.", "cell_ang": [[7.554, -4.361, 0.0], [0.0, 8.722, 0.0], [0.0, 0.0, 22.672]], "at_a_height_of_-0.26_ang": ["N 0.000 0.000 0.000", "C 1.271 0.734 0.525", "C 0.000 -1.467 0.525", "C -1.271 0.734 0.525", "C 0.000 0.000 -1.588", "C 1.252 2.182 -0.007", "C 2.515 -0.006 -0.007", "C 1.263 -2.175 -0.007", "C -1.252 2.181 -0.007", "C -1.263 -2.175 -0.007", "C -2.516 -0.006 -0.007", "C 1.263 0.729 -2.079", "C 0.000 -1.458 -2.079", "C -1.263 0.729 -2.079", "C 1.257 0.726 2.086", "C 0.000 -1.452 2.086", "C -1.257 0.726 2.086", "C 0.000 0.000 2.601"], "at_the_reference": ["N 0.000 0.000 0.000", "C 1.272 0.734 -0.520", "C 0.000 -1.469 -0.520", "C -1.272 0.734 -0.520", "C 0.000 0.000 1.560", "C 1.254 0.724 -2.058", "C 1.253 2.182 0.004", "C 2.516 -0.006 0.004", "C -1.263 -2.176 0.004", "C 0.000 -1.447 -2.059", "C 1.263 -2.176 0.004", "C -2.516 -0.006 0.004", "C -1.253 0.724 -2.058", "C -1.253 2.181 0.004", "C -1.263 -0.729 2.052", "C 1.262 -0.729 2.052", "C 0.000 1.458 2.052"]}, "run_times": ["r²SCAN relaxation of the perfect crystal, in VASP (2 atoms): 87 s on 16 vCPUs (AMD EPYC).", "r²SCAN relaxation of a fault, with single points of it and of the perfect crystal, in VASP (22 atoms): 213 s on 32 vCPUs (AMD EPYC).", "a search of a guest's sites and forms on the learned potential PET-MAD (264 atoms): 283 s on 16 vCPUs (Intel Xeon).", "r²SCAN runs of the wide cell without a guest, in VASP, 2 runs (264 atoms): 956 to 15,160 s each on 32 vCPUs (AMD EPYC).", "r²SCAN relaxation and single point of a guest at one site, in VASP, 6 runs (264 atoms): 6,303 to 19,612 s each on 32 vCPUs (AMD EPYC, Intel Xeon).", "HSE06 single points on r²SCAN's structures, in VASP, 4 runs (264 atoms): 1,153 to 2,611 s each on 32 vCPUs (AMD EPYC, Intel Xeon).", "PBEsol search for the perfect crystal's volume, in VASP (2 atoms): 15 s on 16 vCPUs (AMD EPYC).", "PBEsol single points on r²SCAN's structures, in VASP, 4 runs (264 atoms): 407 to 979 s each on 32 vCPUs (AMD EPYC, Intel Xeon)."]}